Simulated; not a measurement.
{"formula": "MgRhAl5", "space_group": "P4/mmm", "property": "orbital make-up of the electronic states", "method": {"name": "r²SCAN, with Löwdin's projections of the states", "program": "our DFT code", "known_error": "In our tests on 61 crystals, our DFT code and VASP agreed within 0.05 eV on a centre and 1 point on a share nine times in ten, but another choice of orbitals often changes a share by 10 to 60% of itself, and typically moves a centre by 0.1 eV, or by 0.3 for an early metal's d and 0.7 for a metal's p."}, "notes": ["Our DFT code projects the states on free atoms' orbitals, made orthogonal by Löwdin's method, and our own script averages over energy, so counts and shares are approximate.", "A shell's centre is the mean energy of the middle 80% of its filled states, over all its element's atoms, and its marks are the means around their 10% and 90% points. Its count includes its share of the bonds, so a formally empty shell has one too.", "Energies are from the Fermi level, and states are counted down to −12 eV, or −17 for Al 3p. A shell may have gaps between its marks, so its centre is a mean and needn't be a level. Weight in a distant band can pull a mark far out, and the centre too.", "Densities of states are of both spins, and are converged to about 5%, except beside narrow peaks and in dips. Those at the Fermi level are averaged over about 0.1 eV, so beside a steep edge they take in its tail.", "The rest of the states lies in shells that aren't named, such as most elements' outer s, or in no orbital, as between the atoms. Most metals' empty p shells aren't projected on, so their neighbours' counts and shares take in part of that weight."], "structure": {"cell": {"a": 4.236, "c": 6.563}, "sites": [["Mg", "1a", 0, 0, 0], ["Rh", "1b", 0, 0, 0.5], ["Al", "1c", 0.5, 0.5, 0], ["Al", "4i", 0, 0.5, 0.2936]], "relaxed_in": "r²SCAN", "starting_structure": "a guess, made by putting other elements into a known structure and scaling its cell"}, "values": {"filled_shells": {"Rh 4d": {"electrons_per_atom": 8.6, "centre_eV": -3.64, "lower_mark_eV": -5.4, "upper_mark_eV": -1.8}, "Al 3p": {"electrons_per_atom": 2.3, "centre_eV": -3.87, "lower_mark_eV": -7.8, "upper_mark_eV": -0.9}}, "states_at_the_fermi_level_per_eV_per_atom": 0.31, "mean_states_per_eV_per_atom_in_ranges_from_the_fermi_level": {"−1.5 to 0 eV": 0.31, "−0.3 to 0 eV": 0.3, "0 to 0.3 eV": 0.33, "0 to 1.5 eV": 0.34}, "shares_at_the_fermi_level_percent": {"Al 3p": 57, "Rh 4d": 14, "the rest": 30}, "states_at_the_fermi_level_per_eV_per_atom_of_its_element": {"Rh 4d": 0.29, "Al 3p": 0.24}}, "ground_state": {"method": "r²SCAN", "program": "our DFT code", "energy_above_hull_meV_per_atom": 45, "magnetic_order": "none"}, "notes_on_the_results": {"notes": ["Within 1.5 eV of the Fermi level the density of states, per eV and atom and averaged over about 0.1 eV, is highest (0.41) at +0.90 eV. Within 1.5 eV of the Fermi level it is lowest (0.28) at +1.25 eV."]}, "run_times": {"this_property": ["Our DFT code, r²SCAN single point with density of states (7 atoms, 486 k-points, 2,560-point k-mesh for the density of states): 21 s on 4 vCPUs (AMD EPYC)."]}}